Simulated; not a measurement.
{"series": "Adsorption of OHx on fluorinated β-Ga₂O₃(010), with 2.9 terminal F and 8.7 bridging F per nm²", "what_changes": "the number of H", "about": "These values are gathered from the members' own records, and the series may have further members that aren't given here. A pair of members is compared in the methods that have both. The methods disagree on it if two put it in opposite orders, each by more than any stated margin, and it's otherwise too close to tell if one is within that margin. Signs are counted likewise. A percentage is null where the mean size is within the margin. Agreement between methods doesn't show that they're right.", "quantities": [{"quantity": "adsorption energy, in eV", "methods_and_checks": ["Plane-wave PAW DFT, with one adsorbate in a periodic slab's cell. A learned potential proposed the poses, r²SCAN+rVV10 relaxed the best, and the other functionals took its lowest structure, which they relaxed again on metals and left as it was elsewhere, so another form may be lower in them. Each value is for the lowest structure found in which the adsorbate stays whole, counted from the clean slab and the free adsorbate, and is negative for binding. A member that reacted in every start, or in effect in its lowest structure, is missing. Reactions weren't searched for and no barrier was calculated, so a member with no remark on a lower product may be only metastable too. Members can also differ in their cell, as each one's coverage shows, and unlike surfaces in their slab's thickness and in how fully they're ended."], "members": [{"member": "O", "note": "0.7 per nm²; O bonded to the surface's Ga at 1.83 Å, with 1 Ga–O and 1 Ga–F bonds of the slab opened, reaching below the outermost atoms; counted from a metastable form of the clean slab; its class is unchecked against measurements", "r²SCAN+rVV10": -1.53, "rev-vdW-DF2": -1.86, "RPBE-D3": -1.5, "HSE06-D3": -1.32, "ωB97M-V": -1.33}, {"member": "OH", "note": "0.7 per nm²; O bonded to the surface's Ga at 1.98 Å, hydrogen-bonded; counted from a metastable form of the clean slab; its class is unchecked against measurements", "r²SCAN+rVV10": -1.47, "rev-vdW-DF2": -1.35, "RPBE-D3": -1.09, "HSE06-D3": -1.27, "ωB97M-V": -1.28}, {"member": "H2O", "note": "0.7 per nm²; O bonded to the surface's Ga at 1.95 Å, hydrogen-bonded; counted from a metastable form of the clean slab; its class is unchecked against measurements", "r²SCAN+rVV10": -1.72, "rev-vdW-DF2": -1.48, "RPBE-D3": -1.25, "HSE06-D3": -1.58, "ωB97M-V": -1.61}], "agreement": {"margin": 0.05, "all methods": {"on_each_member's_sign": {"agree": 3, "disagree": 0}, "on_each_pair's_order": {"agree": 1, "disagree": 1, "too_close_to_tell": 1}}, "rev-vdW-DF2 against r²SCAN+rVV10": {"on_each_member's_sign": {"agree": 3, "disagree": 0}, "on_each_pair's_order": {"agree": 2, "disagree": 1}, "mean_difference": 0.01, "mean_absolute_difference_as_percent_of_the_mean_size": 14.6, "mean_absolute_difference_in_changes_between_members_as_percent_of_their_mean_size": 228.0}, "RPBE-D3 against r²SCAN+rVV10": {"on_each_member's_sign": {"agree": 3, "disagree": 0}, "on_each_pair's_order": {"agree": 2, "disagree": 1}, "mean_difference": 0.293, "mean_absolute_difference_as_percent_of_the_mean_size": 18.6, "mean_absolute_difference_in_changes_between_members_as_percent_of_their_mean_size": 176.0}, "HSE06-D3 against r²SCAN+rVV10": {"on_each_member's_sign": {"agree": 3, "disagree": 0}, "on_each_pair's_order": {"agree": 2, "disagree": 0, "too_close_to_tell": 1}, "mean_difference": 0.183, "mean_absolute_difference_as_percent_of_the_mean_size": 11.7, "mean_absolute_difference_in_changes_between_members_as_percent_of_their_mean_size": 28.0}, "ωB97M-V against r²SCAN+rVV10": {"on_each_member's_sign": {"agree": 3, "disagree": 0}, "on_each_pair's_order": {"agree": 2, "disagree": 0, "too_close_to_tell": 1}, "mean_difference": 0.167, "mean_absolute_difference_as_percent_of_the_mean_size": 10.6, "mean_absolute_difference_in_changes_between_members_as_percent_of_their_mean_size": 36.0}}}]}